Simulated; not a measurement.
{"title": "Diffusion of Cr through orthorhombic MoN, as an interstitial", "series": ["Cr in conducting nitrides, between the sites", "Guests in orthorhombic MoN, between the sites"], "method": "Plane-wave PAW DFT in our DFT code, in a neutral periodic cell of the ideal crystal, of fixed size, at 0 K, with no zero-point energy or spin–orbit coupling. The learned potentials PET-MAD-S 1.6 and PET-OMat-S 1.0 proposed starting structures, and give none of the values. r²SCAN relaxed them with quicker settings: a 2×2×2 k-mesh, a smearing of 0.2 eV, coarser grids, larger cores for a host's late metals, and plane waves that fade out around 390 eV. r²SCAN's energies are single points at those structures, on a 7×7×6 mesh (interpolated from a coarser one) with that cutoff at 510 eV and a search for lower electronic and magnetic states, and are extrapolated from a smearing of 0.1 eV to none. PBEsol, RPBE and optB86b-vdW gave single points on the coarse mesh, with spin only where r²SCAN has moments and with those structures stretched to each one's own lattice, and take r²SCAN's correction for the mesh.", "search": "As the barrier was high, each potential led a search of its own. In the one that is kept, the potential found 7 forms and tried 39 paths between them. Over both, r²SCAN made 33 relaxations, screened the saddles that could matter by single points, and made 22 climbing-image elastic bands, from bent starts. No saddle's vibrations were calculated. The search lets the guest push out a host atom that stays near, but adds no other defect to the ideal crystal. This is diffusion through the perfect lattice, while in a real film grain boundaries are often much faster.", "definitions": "The migration barrier is the highest saddle of the lowest path found on which the guest can travel without end, over the defect's lowest form. The highest saddle over the guest's own element is the solution energy plus the barrier. The guest comes from body-centred cubic Cr, begun antiferromagnetic, whose atoms' moments, in μB, are 2.5 in r²SCAN, 0.0 in PBEsol, 1.4 in RPBE and 0.8 in optB86b-vdW. A relaxation volume is by how much the defect would swell the crystal at a fixed shape (which the bulk modulus also assumes), and directions are on the conventional cell's three axes.", "known_errors": "Interstitials' barriers in compounds haven't been checked against measurements. In tests, a final mesh 1.6 times as dense moved 9 barriers by 0.01 eV on average (0.4% of their size, and 0.03 eV at most), and 21 vacancies' formation energies by 0.03 eV on average (1.4% of their size, and 0.13 eV at most). Cells of twice the size moved 14 barriers by 0.09 eV on average (3.0% of their size, and 0.39 eV at most), and 12 vacancies' formation energies by 0.07 eV on average (2.3% of their size, and 0.29 eV at most). VASP in our DFT code's place moved 7 barriers by 0.01 eV on average (0.3% of their size, and 0.02 eV at most), and 4 vacancies' formation energies by 0.01 eV on average (0.3% of their size, and 0.02 eV at most). The search can miss a lower path or form. Of 53 routes that a test searched again, twice as hard and with other potentials, 4 ended with a saddle or a resting form over 0.1 eV lower, and 2 with one that much higher, by up to 23% of the barrier. ", "doubts": ["Some of these results are doubtful; see the notes after them."], "host": {"name": "orthorhombic MoN", "structure": "MnP type, a distortion of the NiAs stacking, as a model of the hexagonal δ phase, which is unstable at 0 K in r²SCAN", "space_group": "Pnma (62)", "r²SCAN lattice constants, Å": [5.619, 2.854, 5.016], "r²SCAN bulk modulus, GPa": 355, "supercell": "96 sites, at least 10.24 Å from their images", "formation energy, eV per atom": {"r²SCAN": -0.51, "PBEsol": -0.61, "RPBE": -0.22, "optB86b-vdW": -0.59}, "r²SCAN mean Bader charges, e": {"Mo": 1.48, "N": -1.48}, "r²SCAN chemical potentials, in eV from the pure elements'": {"Mo-rich": {"Mo": 0.0, "N": -1.03}, "N-rich": {"Mo": -1.03, "N": 0.0}}}, "values": {"migration barrier, eV": {"r²SCAN": 3.41, "PBEsol": 4.1, "RPBE": 3.52, "optB86b-vdW": 3.81}, "solution energy, eV": {"r²SCAN": 4.82, "PBEsol": 4.03, "RPBE": 4.11, "optB86b-vdW": 4.07}, "highest saddle over the guest's own element, eV": {"r²SCAN": 8.23, "PBEsol": 8.13, "RPBE": 7.63, "optB86b-vdW": 7.87}, "directions": "That barrier is for travel along [0 1 0] or any equivalent.", "migration barrier within the (0 0 1) plane or any equivalent (an upper bound), eV": {"r²SCAN": 3.58, "PBEsol": 4.19, "RPBE": 3.65, "optB86b-vdW": 3.92}, "migration barrier in all three dimensions (an upper bound), eV": {"r²SCAN": 3.9, "PBEsol": 4.39, "RPBE": 3.82, "optB86b-vdW": 4.13}, "agreement": "r²SCAN, PBEsol, RPBE and optB86b-vdW put the migration barrier from 3.41 to 4.10 eV, a spread of 20% of r²SCAN's value."}, "rates": {"about": "Each is log₁₀ of a rate in s⁻¹, as ν exp(−E/kT) with that functional's energy. ν is 5.4 THz, the frequency in a sine-shaped well of the limiting hop's r²SCAN height, length and mass. That leaves out the entropy and the number of equivalent hops, which can add two or more decades, and an error of 0.1 eV is 0.75 decades at 400 °C.", "one interstitial's passages over the highest saddle": {"100 °C": {"r²SCAN": -33.3, "PBEsol": -42.6, "RPBE": -34.8, "optB86b-vdW": -38.7}, "400 °C": {"r²SCAN": -12.8, "PBEsol": -18.0, "RPBE": -13.6, "optB86b-vdW": -15.8}, "800 °C": {"r²SCAN": -3.3, "PBEsol": -6.5, "RPBE": -3.8, "optB86b-vdW": -5.1}}}, "the lowest form, in r²SCAN": {"form": "The guest lies off the sites, 1.65 Å from the nearest.", "guest's nearest atoms' distances, Å": {"N": [1.81, 1.82, 1.83], "Mo": [2.35]}, "guest's Bader charge, e": 0.84, "guest's Bader volume, Å³": 7.3, "guest's moment, μB": 0.0, "relaxation volume, Å³": 13.6, "atoms around the guest (x y z from it, Å)": "N 0.08 1.57 -0.91; N 0.07 -1.57 -0.92; N -0.14 0.00 1.83; Mo -1.52 0.00 -1.79; Mo -1.52 -1.61 0.86; Mo -1.54 1.60 0.86; Mo 1.49 -1.60 0.99; Mo 1.50 1.60 0.98; Mo 1.49 -0.01 -1.93; N 2.71 0.00 -0.02; N -2.94 0.00 -0.04; N -0.10 2.84 1.72; N -0.10 -2.88 1.72; N -0.05 -0.01 -3.40"}, "the highest saddle, in r²SCAN": {"on a hop in which": "the guest moves 3.23 Å", "guest's nearest atoms' distances, Å": {"N": [1.86, 1.87, 2.31], "Mo": [1.94, 2.29]}, "guest's Bader charge, e": 0.9, "guest's Bader volume, Å³": 8.0, "guest's moment, μB": 0.0, "relaxation volume, Å³": 17.8, "atoms around the guest (x y z from it, Å)": "N -1.62 0.91 0.08; N 1.37 -0.62 1.10; Mo -0.03 -1.06 -1.62; Mo -0.23 0.94 2.07; N 1.32 0.85 -1.70; N -1.40 -2.04 0.05; Mo -0.17 2.31 -0.91; N 1.15 2.24 0.86; Mo -0.16 -2.07 1.84; Mo 2.68 -0.52 -0.62; Mo -2.92 -0.68 -0.68; N -1.64 -0.61 2.58; N 1.65 -2.12 -1.59; N -1.78 -0.61 -2.60; Mo 2.67 0.93 1.61; Mo -0.21 0.95 -3.28; Mo 2.65 2.17 -0.68"}, "path": {"about": "Energies here are r²SCAN's with the quicker settings, over form A, which is the lowest with the final ones. These hops can be repeated without end, and each round advances the guest by 1.43 Å along [0 1 0] on average.", "forms": {"A": {"energy, eV": 0.0, "form": "The guest lies off the sites, 1.65 Å from the nearest."}}, "hops": [{"from": "A", "to": "A", "in which": "the guest moves 3.23 Å", "top, eV": 3.34}]}, "notes_on_the_results": {"doubts": ["With the quicker settings the perfect supercell distorts by itself, and gains 0.07 eV. Its defects may distort it differently, so their energies are uncertain by about that much."]}, "run_times": ["r²SCAN relaxation of the perfect supercell, in our DFT code (96 atoms): 48 s on 16 vCPUs (AMD EPYC).", "r²SCAN single points at the full cutoff, on the fine mesh with a search for lower electronic states, and on the coarse mesh, in our DFT code (96 atoms): 607 s on 16 vCPUs (AMD EPYC).", "single points in PBEsol, RPBE, optB86b-vdW, in our DFT code (96 atoms): 63 s on 8 vCPUs (AMD EPYC).", "relaxations of a reference crystal or molecule in each functional, in our DFT code, 8 runs (1 to 8 atoms): 6 to 66 s each on 8 vCPUs (AMD EPYC).", "a search for forms and paths with the learned potential PET-OMat-S 1.0, which only proposes structures (97 atoms): 583 s on 8 vCPUs (Intel Xeon).", "a stretch of the search for the lowest path, which is many r²SCAN relaxations and elastic bands, in our DFT code, 2 runs (97 atoms): 255 to 1,032 s each on one H100.", "a search for forms and paths with the learned potential PET-MAD-S 1.6, which only proposes structures (97 atoms): 1,488 s on 8 vCPUs (Intel Xeon).", "r²SCAN single points at the full cutoff, on the fine mesh with a search for lower electronic states, and on the coarse mesh, in our DFT code, 4 runs (97 atoms): 35 to 89 s each on one H100.", "single points in PBEsol, RPBE, optB86b-vdW, in our DFT code (97 atoms): 23 s on one H100."]}